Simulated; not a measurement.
{"film": "amorphous In–Ga–Zn oxide (In:Ga:Zn = 2:3:1)", "defect": "an added H₂ molecule", "series": "H₂ molecules in amorphous In–Ga–Zn oxide (In:Ga:Zn = 2:3:1), from site to site", "method": "Plane-wave PAW DFT in our DFT code, at the one k-point (¼, ¼, ¼) and at the film's own fixed lattice. r²SCAN found the structures, with the middle of a smooth cutoff at 330 eV in the searches and then at 540 eV. HSE06, DD-PBE0 and HISS are single points at those structures, at 510 eV. DD-PBE0 has 1/ε∞ = 0.282 of exact exchange, by the film's calculated ε∞, and HISS is a double range-separated hybrid. An even number of electrons was relaxed without spin, and then tested for a lower magnetic state in r²SCAN, but in the hybrids only at saddles with a narrow gap. \"HSE06, relaxed\" is no single point, but has each structure converged again in HSE06. At each charge DFT relaxed starting structures about the site, and for a full shell that stayed there a learned potential proposed more. The lowest form at the site was taken, which needn't be the lowest in the cell. Where hops were searched, it then settled, step by step, into any lower minimum that it reaches with its electrons kept, either over less than 0.2 eV or, if that minimum is no hop away, by a way no higher than its lowest hop. Values are for the settled form unless they say otherwise. Only intact H₂ was searched, and a split pair may lie lower. Its turning is treated as a harmonic vibration, which is crude in a wide void. A hop moves an O or H by over 1.5 Å to another site, or changes what an H is bonded to. It keeps any trapped electrons at every minimum and saddle on its way, and in r²SCAN has a barrier back of at least 0.15 eV. Its barrier is r²SCAN's highest saddle over the start, with no zero-point energy or correction for images. Where it has several, those within 0.1 eV of that one were tested too, and some lower ones, as where its prefactor is large. Its rate adds the waiting time over any of them that lengthens the wait by a quarter or more in some method. An untested one may still be the slowest. A rate is along that one way, and counts no time in any minimum but the start. A hop's end may fall further. A single hop may be undone, so these aren't the activation energies of diffusion. Climbing-image nudged elastic bands (NEBs) ran towards the likeliest neighbouring minima. A saddle was sought at each hump, and any that converged was relaxed down both sides, until saddles, or NEBs with no hump, joined the two ends, or a few rounds had run. The lowest hops found are given, with each sort of end in turn. Rates are from harmonic transition-state theory with quantum modes and no thermal expansion, times Skodje and Truhlar's tunnelling factor for a parabolic barrier. A prefactor is one saddle's rate divided by exp(−barrier/kT), so it includes the zero-point energy, which the barrier leaves out. Every method's rate has r²SCAN's prefactor, in which any other mode within 15 cm⁻¹ of zero counts as 15. The modes are the whole cell's, at the lower cutoff. Structures and charges are r²SCAN's. In, Ga and Zn count as bonded to O within 2.65, 2.35 and 2.5 Å, and to H within 2.45, 2.2 and 2.25. A bond to O is broken or made if it passes that by 0.15 Å on both sides. Coordinates are in Å from the O, the vacant site, the H or the middle of two H.", "film's_making": "The film is modelled by 8 cubic, periodic and stoichiometric cells of 174 atoms, with no surface and no hydrogen of their own. A learned potential cooled each from a melt, at 10 K/ps from 1,900 to 700 K, at no pressure. r²SCAN relaxed the cells to zero pressure, though a cube keeps a shear stress of about 1 GPa, and aged them: it put a vacancy (neutral, and +2) or a proton at each O, or a hydride beside each metal atom, relaxed, undid that and relaxed again, and kept any form that was over 0.04 eV lower with no O–O or metal–metal bond. A wider search can still find lower ones. A sputtered or ALD film isn't made so, and its structure may differ.", "known_errors": "At 34 sites r²SCAN's search was repeated with twice the effort and another seed. Of their 50 lowest barriers, 37 stayed within 0.05 eV. The rest moved by a median of 24%, and three several-fold, mostly as the defect began in another form. At the full cutoff and with opposite finite differences, 12 hops' r²SCAN prefactors moved by 0.08 of a decade (root mean square; 20%), but the harmonic approximation itself wasn't tested. Converged again in cells eight times as large, in r²SCAN at the lower cutoff, 61 barriers moved by 0.10 eV (root mean square; 12% of their mean), and most where the defect rearranges the film widely. Nine more had saddles whose filled level lay over r²SCAN's conduction edge or within 0.3 eV of it, and at least four of those ionised. Even with their electrons kept at the defect, the nine fell by 25% on average (17% in HSE06 at those structures), and two by over 75%. At the same structures, 31 r²SCAN barriers differed in VASP by 0.05 eV (root mean square; 6%). Against the RPA at the same structures, 36 barriers of defects with H were on average 12% lower in r²SCAN, and 7 to 8% in HSE06 and DD-PBE0, while HISS's scattered by 12%. For 24 of bare vacancies, the root mean square difference was 5% in HSE06 and DD-PBE0, 10% in r²SCAN and 14% in HISS.", "lab_check": "We found no measured barrier or rate that is known to be this defect's, so these values are unchecked. Models of films' anneals and transistors' drift that were built on like calculations have missed their tests against measurements.", "cell": {"atoms": "In24 Ga36 Zn12 O102", "side_Å": 12.95, "film's_density_g/cm³": 5.81}, "site": "cell 3, site 113, an O that was chosen beside its cell's widest void", "charges": [{"charge": "0", "start": {"hydrogen_is": "H₂", "hydrogen": [{"nearest_O_Å": 2.29, "other_H_Å": 0.751, "Bader_charge_e": 0.01}, {"nearest_O_Å": 2.319, "other_H_Å": 0.751, "Bader_charge_e": -0.03}]}, "search": "33 relaxations at neighbouring places, 26 NEBs and 38 saddles", "hops": [{"hop": "from H₂ to one H on metal and a hydroxyl", "saddles_on_the_way": 2, "H_moves_Å": [3.16, 4.29], "film's_change": {"furthest_move": "Zn by 1.63 Å", "move_over_0.5_Å": "2 Zn, 1 In and 3 O", "bonds_broken": "1 In–O and 2 Zn–O", "bonds_made": "1 In–O, 1 Ga–O and 2 Zn–O"}, "saddle": {"its_unstable_mode_moves_most": "H", "hydrogen": [{"nearest_O_Å": 1.429, "next_O_Å": 2.82, "between_those_O_Å": 3.24, "nearest_O's_metals": "Zn at 1.94 Å (4 O), In at 2.13 Å (6 O), In at 2.18 Å (5 O)", "other_H_Å": 0.859, "Bader_charge_e": 0.3}, {"nearest_O_Å": 2.287, "its_metals": "In at 2.15 Å (5 O)", "other_H_Å": 0.859, "Bader_charge_e": -0.33}], "atoms_within_3.5_Å_of_the_moving_H_xyz": "H 0.00 0.00 0.00; H 0.71 0.30 0.37; O -1.17 -0.44 -0.70; Zn -0.13 -1.02 -2.24; In 2.55 -0.70 -0.10; Zn 1.64 1.48 -1.69; O 1.75 -0.72 -2.09; O -0.07 1.28 -2.55; In -1.95 1.38 -1.61; In -2.76 -0.87 0.65; O -2.04 0.71 2.11; O 0.04 -0.98 2.91; Ga -0.51 0.78 3.08; O 2.69 -0.03 1.87; O 3.01 1.62 -0.41; Ga 1.78 -1.41 2.60", "imaginary_wavenumber_cm⁻¹": 425}, "end": {"hydrogen_is": "one H on metal and a hydroxyl", "hydrogen": [{"nearest_O_Å": 0.989, "next_O_Å": 2.94, "between_those_O_Å": 2.75, "nearest_O's_metals": "Zn at 2.06 Å (4 O), In at 2.23 Å (6 O), In at 2.27 Å (5 O)", "other_H_Å": 1.372, "Bader_charge_e": 0.56}, {"nearest_O_Å": 2.295, "its_metals": "In at 1.77 Å (5 O)", "other_H_Å": 1.372, "Bader_charge_e": -0.42}]}, "end_over_the_start_eV": {"r²SCAN": -0.1, "HSE06": -0.22, "DD-PBE0": -0.24, "HISS": -0.28, "HSE06, relaxed": -0.2}, "barrier_eV": {"r²SCAN": 0.36, "HSE06": 0.34, "DD-PBE0": 0.32, "HISS": 0.26, "HSE06, relaxed": 0.38}, "barrier's_range_across_methods": {"eV": 0.12, "percent_of_their_mean": 37}, "zero-point_change_eV": 0.04, "rates": {"100 °C": {"prefactor_THz": 0.35, "log10_of_the_rate_per_second": {"r²SCAN": 6.7, "HSE06": 7.0, "DD-PBE0": 7.2, "HISS": 8.1, "HSE06, relaxed": 6.4}, "range_in_decades": 1.7, "H's_rate_over_D's": 1.8}, "250 °C": {"prefactor_THz": 0.32, "log10_of_the_rate_per_second": {"r²SCAN": 8.0, "HSE06": 8.3, "DD-PBE0": 8.4, "HISS": 9.0, "HSE06, relaxed": 7.9}, "range_in_decades": 1.2, "H's_rate_over_D's": 1.8}, "400 °C": {"prefactor_THz": 0.29, "log10_of_the_rate_per_second": {"r²SCAN": 8.8, "HSE06": 8.9, "DD-PBE0": 9.1, "HISS": 9.5, "HSE06, relaxed": 8.6}, "range_in_decades": 0.9, "H's_rate_over_D's": 1.7}}}, {"hop": "from H₂ to one H on metal and a hydroxyl", "saddles_on_the_way": 1, "H_moves_Å": [0.55, 1.38], "film's_change": {"furthest_move": "In by 1.11 Å", "move_over_0.5_Å": "1 In", "bonds_broken": "1 In–O and 1 Zn–O"}, "saddle": {"its_unstable_mode_moves_most": "H", "hydrogen": [{"nearest_O_Å": 2.208, "its_metals": "In at 2.08 Å (4 O)", "other_H_Å": 0.99, "Bader_charge_e": -0.39}, {"nearest_O_Å": 1.264, "next_O_Å": 2.85, "between_those_O_Å": 3.02, "nearest_O's_metals": "Zn at 1.88 Å (4 O), Zn at 1.92 Å (5 O), In at 2.24 Å (4 O)", "other_H_Å": 0.99, "Bader_charge_e": 0.37}], "atoms_within_3.5_Å_of_the_moving_H_xyz": "H 0.00 0.00 0.00; H 0.36 -0.55 0.74; O -0.48 0.24 -1.14; In -0.05 -1.93 -0.77; Zn -2.24 0.88 -0.93; Zn 0.49 1.68 -1.97; O 0.51 2.81 0.11; O 1.71 -1.49 -1.77; O -2.18 1.62 1.03; O 2.70 0.95 0.85; Ga -0.58 2.52 1.51; O -1.97 -2.43 -0.12; Ga 1.85 0.65 2.55; O 0.26 1.60 2.87; Zn 3.15 -0.29 -1.23; Ga 2.33 2.60 0.04", "imaginary_wavenumber_cm⁻¹": 1089}, "end": {"hydrogen_is": "one H on metal and a hydroxyl", "hydrogen": [{"nearest_O_Å": 2.538, "its_metals": "In at 1.76 Å (4 O)", "other_H_Å": 1.935, "Bader_charge_e": -0.4}, {"nearest_O_Å": 0.973, "next_O_Å": 2.15, "between_those_O_Å": 2.81, "nearest_O's_metals": "Zn at 1.91 Å (4 O), Zn at 1.96 Å (5 O), In at 2.36 Å (4 O)", "other_H_Å": 1.935, "Bader_charge_e": 0.58}]}, "end_over_the_start_eV": {"r²SCAN": 0.16, "HSE06": -0.06, "DD-PBE0": -0.1, "HISS": -0.19, "HSE06, relaxed": -0.03}, "barrier_eV": {"r²SCAN": 0.72, "HSE06": 0.65, "DD-PBE0": 0.64, "HISS": 0.67, "HSE06, relaxed": 0.66}, "barrier's_range_across_methods": {"eV": 0.07, "percent_of_their_mean": 11}, "zero-point_change_eV": -0.01, "rates": {"100 °C": {"prefactor_THz": 4.5, "log10_of_the_rate_per_second": {"r²SCAN": 3.0, "HSE06": 3.9, "DD-PBE0": 4.0, "HISS": 3.6, "HSE06, relaxed": 3.7}, "range_in_decades": 1.0, "H's_rate_over_D's": 3.8}, "250 °C": {"prefactor_THz": 1.9, "log10_of_the_rate_per_second": {"r²SCAN": 5.4, "HSE06": 6.0, "DD-PBE0": 6.1, "HISS": 5.8, "HSE06, relaxed": 5.9}, "range_in_decades": 0.7, "H's_rate_over_D's": 2.8}, "400 °C": {"prefactor_THz": 1.2, "log10_of_the_rate_per_second": {"r²SCAN": 6.7, "HSE06": 7.2, "DD-PBE0": 7.3, "HISS": 7.0, "HSE06, relaxed": 7.1}, "range_in_decades": 0.5, "H's_rate_over_D's": 2.4}}}, {"hop": "H₂ moves to another place", "saddles_on_the_way": 1, "H_moves_Å": [2.85, 3.53], "film's_change": {"furthest_move": "O by 0.31 Å", "bonds_broken": "1 In–O"}, "saddle": {"its_unstable_mode_moves_most": "H", "hydrogen": [{"nearest_O_Å": 1.804, "other_H_Å": 0.739, "Bader_charge_e": 0.07}, {"nearest_O_Å": 2.066, "its_metals": "Ga at 2.16 Å (4 O)", "other_H_Å": 0.739, "Bader_charge_e": -0.1}], "atoms_within_3.5_Å_of_the_moving_H_xyz": "H 0.00 0.00 0.00; H -0.46 0.08 0.57; O 1.95 -0.67 -0.18; Ga 0.75 -2.00 0.34; Ga 1.84 1.19 -0.42; O 0.29 2.26 -0.16; O -0.85 -2.13 -0.54; O -2.21 0.34 0.90; O 0.41 -1.78 2.21; Ga -2.49 -1.46 -0.02; In -0.73 2.59 1.82; Ga -3.02 1.46 -0.35; O 0.42 1.37 3.13; Ga -0.67 3.06 -1.49", "imaginary_wavenumber_cm⁻¹": 341}, "end": {"hydrogen_is": "H₂", "hydrogen": [{"nearest_O_Å": 1.839, "other_H_Å": 0.745, "Bader_charge_e": 0.1}, {"nearest_O_Å": 2.242, "other_H_Å": 0.745, "Bader_charge_e": -0.13}]}, "end_over_the_start_eV": {"r²SCAN": 0.88, "HSE06": 0.84, "DD-PBE0": 0.84, "HISS": 0.88, "HSE06, relaxed": 0.84}, "barrier_eV": {"r²SCAN": 1.16, "HSE06": 1.11, "DD-PBE0": 1.11, "HISS": 1.13, "HSE06, relaxed": 1.1}, "barrier's_range_across_methods": {"eV": 0.06, "percent_of_their_mean": 5}, "zero-point_change_eV": 0.04, "rates": {"100 °C": {"prefactor_THz": 2.1, "log10_of_the_rate_per_second": {"r²SCAN": -3.4, "HSE06": -2.7, "DD-PBE0": -2.7, "HISS": -2.9, "HSE06, relaxed": -2.6}, "range_in_decades": 0.8, "H's_rate_over_D's": 1.1}, "250 °C": {"prefactor_THz": 2.8, "log10_of_the_rate_per_second": {"r²SCAN": 1.2, "HSE06": 1.7, "DD-PBE0": 1.7, "HISS": 1.6, "HSE06, relaxed": 1.8}, "range_in_decades": 0.6, "H's_rate_over_D's": 1.2}, "400 °C": {"prefactor_THz": 3.3, "log10_of_the_rate_per_second": {"r²SCAN": 3.8, "HSE06": 4.2, "DD-PBE0": 4.2, "HISS": 4.1, "HSE06, relaxed": 4.3}, "range_in_decades": 0.4, "H's_rate_over_D's": 1.2}}}]}], "note_on_the_runs": "A run of rough relaxations has up to four, with the time of all and the steps of the longest.", "run_times": ["rough r²SCAN relaxations of a search, in our DFT code, 9 runs (176 atoms): 91 to 473 s each on 8 vCPUs (AMD EPYC, Intel Xeon).", "rough r²SCAN bands, with their saddles and descents, in our DFT code, 22 runs (176 atoms): 425 to 6,015 s each on 8 vCPUs (AMD EPYC, Intel Xeon).", "rough r²SCAN bands, with their saddles and descents, in our DFT code, 4 runs (176 atoms): 278 to 3,376 s each on 4 vCPUs (AMD EPYC).", "r²SCAN saddle search and single point, in our DFT code, 3 runs (176 atoms): 273 to 489 s each on 8 vCPUs (Intel Xeon).", "single points in HSE06, DD-PBE0, HISS, with the search for lower states, in our DFT code, 5 runs (176 atoms): 41 to 50 s each on one H100.", "HSE06 saddle search and single point, in our DFT code, 2 runs (176 atoms): 31 to 40 s each on one H100.", "r²SCAN relaxation and single point, in our DFT code, 3 runs (176 atoms): 188 to 233 s each on 8 vCPUs (AMD EPYC, Intel Xeon).", "HSE06 relaxation and single point, in our DFT code, 3 runs (176 atoms): 25 to 28 s each on one H100.", "the whole cell's rough r²SCAN force constants, by finite differences, in our DFT code, 5 runs (176 atoms): 198 to 270 s each on one H100.", "single points in HSE06, DD-PBE0, HISS, with the search for lower states, in our DFT code (176 atoms): 655 s on 16 vCPUs (AMD EPYC).", "HSE06 saddle search and single point, in our DFT code (176 atoms): 1,225 s on 16 vCPUs (AMD EPYC).", "single points in r²SCAN, HSE06, DD-PBE0, HISS, with the search for lower states, in our DFT code, 2 runs (176 atoms): 42 to 43 s each on one H100."]}